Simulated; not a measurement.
{"material": "Pa-3 RuTe₂(111) on P6₃/mmc MoSe₂(0001)", "family": "junctions of semiconductors and insulators", "design": {"substrate": "MoSe2", "film": "RuTe2", "fit": 1}, "method": "One abrupt interface between two stoichiometric slabs in vacuum, at 0 K, with the film strained to the substrate. Indices are on the axes of each space group's standard setting. Each crystal was relaxed beforehand in r²SCAN+rVV10 in VASP. The learned potential PET-MAD ranked its faces and endings, and with D3 chose the arrangement, and but for magnetic metals and some other magnets set the film's thinning and inner displacements and each slab's far face, which DFT holds as they are. r²SCAN+rVV10 in our DFT code (PAW, 480 eV, dipole correction) relaxed up to 6 Å on each side of the interface, and the same atoms of each slab alone, for up to three pairs of endings. The values are those of the pair with the highest work of separation less the cost of its two cuts, which is the potential's less what the bare slabs gain in DFT. Band edges are those of the unstrained bulk crystals in HSE06, plus any spin–orbit shift from r²SCAN in VASP, lined up by the atoms' potentials in each slab's middle, and followed to the interface along any field there.", "check_against_measurements": {"summary": "The valence offsets were compared with published measurements on 103 pairs, whatever face was measured, and the conduction offsets on 40, many of them derived from measured gaps. They were 0.91 and 0.93 eV off (root mean square). Half of the valence offsets were within 0.38 eV, but 19 missed by over 1 eV, and the worst by 3.9 eV. Sorted afterwards, those with a face that is said to be made neutral by a partly filled plane, or with a warning of a field, did no better than predicting no change, and those with a gap of over 6 eV were about 1.2 eV off. The work and the dipole are unchecked. About a fifth of the library was added after this comparison: most of its magnets, ordered alloys and semimetals, every crystal of over 24 atoms, and those with Pr, Nd or a noble gas.", "properties": {"valence offset": {"bar": "missed, with a mean error in a change of 0.92 eV, against a bar of 0.35 and 1.76 for predicting no change", "least_change_taken_as_resolved": "0.95 eV"}, "conduction offset": {"bar": "missed, with a mean error in a change of 0.70 eV, against a bar of 0.35 and 1.42 for predicting no change", "least_change_taken_as_resolved": "0.95 eV"}}}, "warnings": ["Nothing tests how far the two crystals would react in time, or whether this interface could be grown. Other faces, endings or oxygen contents can give very different values."], "caution": "Some of these results are doubtful; see the notes after them.", "substrate": {"formula": "MoSe2", "space_group": "P6_3/mmc", "lattice_lengths_A": [3.31, 3.31, 13.126], "face": "(0001)", "cells_in_the_ending": 1, "outer_planes_before_relaxing": "Se, Mo at 1.7 Å", "on_the_relaxed_bare_face": "each element's outermost atom lies at a depth of 0.0 Å for Se and 1.7 Å for Mo", "hse06_gap_eV": 1.4, "r2scan_rvv10_gap_without_spin_orbit_coupling_eV": 1.0, "spin_orbit_coupling_included": true, "bare_ionisation_energy_eV": 5.4, "bare_electron_affinity_eV": 4.0}, "film": {"formula": "RuTe2", "space_group": "Pa-3", "lattice_lengths_A": [6.417, 6.417, 6.417], "face": "(111)", "cells_in_the_ending": 1, "outer_planes_before_relaxing": "Te₃, Te at 0.9 Å, Ru₄ at 1.4 Å, Te at 1.8 Å", "on_the_relaxed_bare_face": "each element's outermost atom lies at a depth of 0.0 Å for Te and 1.2 Å for Ru", "note": "The lattice lengths are the unstrained crystal's, and the bare levels the strained film's.", "hse06_gap_eV": 0.7, "r2scan_rvv10_gap_without_spin_orbit_coupling_eV": 0.26, "spin_orbit_coupling_included": true, "bare_ionisation_energy_eV": 5.93, "bare_electron_affinity_eV": 5.23}, "fit": "1 cell of RuTe₂(111) on 7 of MoSe₂(0001), with [01-1] along [5-4-10], in 66.4 Å² and 156 atoms; the film is strained by −3.5% and −3.5% in the plane and +2.5% along its normal", "values": {"valence_offset_eV": -0.49, "conduction_offset_eV": -1.19, "work_of_separation_J_per_m2": 0.4, "shortest_distance_across_A": 3.45, "interface_dipole_eV": 0.04, "alignment": "staggered (type II), with the lower conduction edge in RuTe₂ and the higher valence edge in MoSe₂"}, "standard_errors": {"valence_offset_eV": 0.2, "conduction_offset_eV": 0.2, "interface_dipole_eV": 0.2}, "definitions": {"valence_offset_eV": "The film's valence edge less the substrate's.", "conduction_offset_eV": "The film's conduction edge less the substrate's.", "work_of_separation_J_per_m2": "The energy to part the interface into two relaxed slabs, with the film still strained.", "shortest_distance_across_A": "The shortest distance between an atom of the substrate and one of the film.", "interface_dipole_eV": "How far joining raises the film's levels against the substrate's, from where a common vacuum level puts them.", "standard_errors": "Rough allowances for tied endings, a field in a slab, charge in r²SCAN's bands or a semimetal's gap on the k-mesh. They aren't statistical, and leave out the method's own error."}, "search": ["the learned potential PET-MAD, with D3's dispersion, relaxed 64 placings of 2 pairs of endings, and has a work of separation of 0.41 J/m² for this one", "MoSe₂ ends, before relaxing and in one cell of its face, in Se, Mo at 1.7 Å", "RuTe₂ ends, before relaxing and in one cell of its face, in Te₃, Te at 0.9 Å, Ru₄ at 1.4 Å, Te at 1.8 Å"], "other_endings": ["in the same DFT with RuTe₂ ending in Te, Te₂ at 0.9 Å, Te at 1.9 Å, Ru₄ at 2.3 Å (the cut goes through a plane of Te₃, and leaves it partly filled, with Te), which ranks 0.14 J/m² behind: valence offset −0.40 eV, conduction offset −1.10 eV, dipole −0.03 eV and work of separation 0.33 J/m², with a bare ionisation energy of 5.77 eV for RuTe₂ and Te–Se nearest across (its joined cell's furthest atom, of Te, moved 1.39 Å; less sure, for states deep in a bare slab's gap, a rearranged joined cell and a rearranged bare slab)"], "bonding": "shortest distance across 3.45 Å (Te–Se, the film's atom first); contacts within 1.17 times their covalent radii and 0.7 Å of both atoms' shortest: none", "structure": {"cell_A": [[-1.655, 8.6, 0.0], [-6.62, -5.733, 0.0], [0.0, 0.0, 61.44]], "symbols": "Se Mo Se Se Mo Se Se Mo Se Se Mo Se Se Mo Se Se Mo Se Se Mo Se Se Mo Se Se Mo Se Se Mo Se Se Mo Se Se Mo Se Se Mo Se Se Mo Se Se Mo Se Se Mo Se Se Mo Se Se Mo Se Se Mo Se Se Mo Se Se Mo Se Se Mo Se Se Mo Se Se Mo Se Se Mo Se Se Mo Se Se Mo Se Se Mo Se Te Te Te Te Ru Ru Ru Ru Te Te Te Te Te Te Te Te Ru Ru Ru Ru Te Te Te Te Te Te Te Te Ru Ru Ru Ru Te Te Te Te Te Te Te Te Ru Ru Ru Ru Te Te Te Te Te Te Te Te Ru Ru Ru Ru Te Te Te Te Te Te Te Te Ru Ru Ru Ru Te Te Te Te", "substrate_atoms": 84, "positions_from_the_learned_potential_A": [[-3.31, -1.91, 6.86], [-4.96, -0.96, 8.51], [-3.31, -1.91, 10.16], [-4.96, -0.96, 13.44], [-3.31, -1.91, 15.1], [-4.96, -0.96, 16.76], [-3.31, -1.91, 20.01], [-4.96, -0.96, 21.67], [-3.31, -1.91, 23.33], [-4.99, -0.99, 26.61], [-3.33, -1.96, 28.26], [-4.98, -1.0, 29.91], [-4.96, 0.96, 6.86], [-6.62, 1.91, 8.51], [-4.96, 0.95, 10.16], [-6.62, 1.91, 13.44], [-4.96, 0.96, 15.1], [-6.62, 1.91, 16.76], [-4.96, 0.96, 20.01], [-6.62, 1.91, 21.67], [-4.96, 0.96, 23.33], [-6.65, 1.86, 26.62], [-4.99, 0.91, 28.27], [-6.64, 1.86, 29.93], [-1.65, 0.96, 6.86], [-3.31, 1.91, 8.51], [-1.65, 0.95, 10.16], [-3.31, 1.91, 13.44], [-1.66, 0.96, 15.1], [-3.31, 1.91, 16.76], [-1.66, 0.96, 20.01], [-3.31, 1.91, 21.67], [-1.66, 0.96, 23.33], [-3.34, 1.87, 26.61], [-1.69, 0.92, 28.27], [-3.34, 1.87, 29.93], [-3.31, 3.82, 6.86], [-4.96, 4.78, 8.51], [-3.31, 3.82, 10.16], [-4.96, 4.78, 13.44], [-3.31, 3.82, 15.1], [-4.96, 4.78, 16.76], [-3.31, 3.82, 20.01], [-4.96, 4.78, 21.67], [-3.31, 3.82, 23.33], [-5.0, 4.73, 26.61], [-3.34, 3.78, 28.27], [-5.01, 4.73, 29.91], [-6.62, 3.82, 6.86], [-6.62, -3.82, 8.51], [-6.62, 3.82, 10.16], [-6.62, -3.82, 13.44], [-6.62, 3.82, 15.1], [-6.62, -3.82, 16.76], [-6.62, 3.82, 20.01], [-6.62, -3.82, 21.67], [-6.62, 3.82, 23.33], [-6.65, -3.86, 26.61], [-6.66, 3.77, 28.26], [-6.65, -3.85, 29.91], [-6.62, -1.91, 6.86], [-1.65, 4.78, 8.51], [-6.62, -1.91, 10.16], [-1.66, 4.78, 13.44], [-6.62, -1.91, 15.1], [-1.66, 4.78, 16.76], [-6.62, -1.91, 20.01], [-1.66, 4.78, 21.67], [-6.62, -1.91, 23.33], [-1.69, 4.74, 26.62], [-6.65, -1.94, 28.26], [-1.69, 4.73, 29.92], [-1.65, 6.69, 6.86], [-1.65, -0.96, 8.51], [-1.65, 6.69, 10.16], [-1.66, -0.96, 13.44], [-1.66, 6.69, 15.1], [-1.66, -0.96, 16.76], [-1.66, 6.69, 20.01], [-1.66, -0.96, 21.67], [-1.66, 6.69, 23.33], [-1.68, -0.99, 26.62], [-1.69, 6.65, 28.28], [-1.69, -0.99, 29.93], [-6.9, -1.52, 54.57], [-7.02, 3.28, 54.58], [-2.75, -2.22, 54.55], [-3.37, 1.81, 53.79], [-5.03, -2.98, 53.25], [-1.63, -0.09, 53.17], [-2.64, 4.29, 53.19], [-5.87, 1.25, 53.16], [-1.71, 6.59, 52.66], [-4.69, 4.91, 51.77], [-5.42, -0.87, 51.8], [-6.66, -4.36, 51.8], [-5.47, 2.42, 50.9], [-2.87, -0.32, 50.9], [-1.8, 3.31, 50.91], [-1.73, 6.58, 49.87], [-3.38, 1.81, 49.44], [-6.69, -1.06, 49.44], [-7.52, 3.24, 49.44], [-4.21, 6.1, 49.44], [-5.03, -2.97, 48.97], [-1.3, 1.13, 48.01], [-3.83, 3.94, 48.01], [-5.0, 0.35, 48.01], [-2.15, -1.34, 47.08], [-1.27, 4.45, 47.08], [-6.72, 2.31, 47.08], [-5.03, -2.97, 46.12], [-1.73, 6.58, 45.64], [-5.03, 3.72, 45.64], [-4.21, -0.58, 45.64], [-0.9, 2.28, 45.64], [-3.38, 1.8, 45.17], [-6.27, 0.17, 44.21], [-0.52, 0.12, 44.21], [-3.35, 5.12, 44.21], [-7.11, -2.3, 43.28], [-6.24, 3.49, 43.28], [-3.41, -1.51, 43.28], [-3.38, 1.8, 42.32], [-5.04, -2.97, 41.85], [-1.72, -0.11, 41.85], [-2.55, 4.19, 41.85], [-5.86, 1.33, 41.85], [-1.72, 6.58, 41.37], [-4.61, 4.95, 40.41], [-5.49, -0.84, 40.41], [-6.66, -4.43, 40.41], [-5.46, 2.48, 39.48], [-2.93, -0.33, 39.48], [-1.76, 3.27, 39.48], [-1.72, 6.58, 38.52], [-3.38, 1.81, 38.05], [-6.7, -1.06, 38.06], [-7.51, 3.23, 38.06], [-4.2, 6.11, 38.06], [-5.03, -2.97, 37.63], [-1.29, 1.18, 36.6], [-3.88, 3.93, 36.6], [-4.97, 0.31, 36.6], [-2.09, -1.3, 35.71], [-1.33, 4.47, 35.71], [-6.71, 2.25, 35.71], [-5.04, -2.98, 34.83], [-1.72, 6.58, 34.25], [-5.1, 3.7, 34.33], [-4.16, -0.63, 34.33], [-0.88, 2.35, 34.33], [-3.38, 1.81, 33.64], [-6.5, -0.59, 32.94], [-6.36, -5.43, 32.94], [-3.88, 5.71, 32.94]], "relaxed_positions_A": [[-3.31, -1.91, 6.86], [-4.96, -0.96, 8.51], [-3.31, -1.91, 10.16], [-4.96, -0.96, 13.44], [-3.31, -1.91, 15.1], [-4.96, -0.96, 16.76], [-3.31, -1.91, 20.01], [-4.96, -0.96, 21.67], [-3.31, -1.91, 23.33], [-4.99, -0.99, 26.58], [-3.33, -1.95, 28.23], [-4.99, -1.0, 29.88], [-4.96, 0.96, 6.86], [-6.62, 1.91, 8.51], [-4.96, 0.95, 10.16], [-6.62, 1.91, 13.44], [-4.96, 0.96, 15.1], [-6.62, 1.91, 16.76], [-4.96, 0.96, 20.01], [-6.62, 1.91, 21.67], [-4.96, 0.96, 23.33], [-6.65, 1.87, 26.58], [-4.99, 0.92, 28.24], [-6.64, 1.87, 29.9], [-1.65, 0.96, 6.86], [-3.31, 1.91, 8.51], [-1.65, 0.95, 10.16], [-3.31, 1.91, 13.44], [-1.66, 0.96, 15.1], [-3.31, 1.91, 16.76], [-1.66, 0.96, 20.01], [-3.31, 1.91, 21.67], [-1.66, 0.96, 23.33], [-3.34, 1.87, 26.58], [-1.68, 0.92, 28.24], [-3.34, 1.87, 29.9], [-3.31, 3.82, 6.86], [-4.96, 4.78, 8.51], [-3.31, 3.82, 10.16], [-4.96, 4.78, 13.44], [-3.31, 3.82, 15.1], [-4.96, 4.78, 16.76], [-3.31, 3.82, 20.01], [-4.96, 4.78, 21.67], [-3.31, 3.82, 23.33], [-4.99, 4.74, 26.58], [-3.34, 3.78, 28.23], [-5.0, 4.73, 29.88], [-6.62, 3.82, 6.86], [-6.62, -3.82, 8.51], [-6.62, 3.82, 10.16], [-6.62, -3.82, 13.44], [-6.62, 3.82, 15.1], [-6.62, -3.82, 16.76], [-6.62, 3.82, 20.01], [-6.62, -3.82, 21.67], [-6.62, 3.82, 23.33], [-6.65, -3.86, 26.58], [-6.65, 3.78, 28.23], [-6.65, -3.86, 29.89], [-6.62, -1.91, 6.86], [-1.65, 4.78, 8.51], [-6.62, -1.91, 10.16], [-1.66, 4.78, 13.44], [-6.62, -1.91, 15.1], [-1.66, 4.78, 16.76], [-6.62, -1.91, 20.01], [-1.66, 4.78, 21.67], [-6.62, -1.91, 23.33], [-1.69, 4.74, 26.58], [-6.65, -1.94, 28.23], [-1.69, 4.74, 29.9], [-1.65, 6.69, 6.86], [-1.65, -0.96, 8.51], [-1.65, 6.69, 10.16], [-1.66, -0.96, 13.44], [-1.66, 6.69, 15.1], [-1.66, -0.96, 16.76], [-1.66, 6.69, 20.01], [-1.66, -0.96, 21.67], [-1.66, 6.69, 23.33], [-1.68, -0.99, 26.58], [-1.68, 6.65, 28.24], [-1.68, -0.99, 29.9], [-6.89, -1.51, 54.57], [-7.01, 3.29, 54.58], [-2.74, -2.21, 54.54], [-3.36, 1.82, 53.79], [-5.02, -2.97, 53.25], [-1.62, -0.08, 53.16], [-2.63, 4.3, 53.18], [-5.86, 1.25, 53.16], [-1.7, 6.6, 52.66], [-4.67, 4.92, 51.77], [-5.41, -0.86, 51.79], [-6.65, -4.35, 51.79], [-5.46, 2.43, 50.89], [-2.86, -0.31, 50.9], [-1.79, 3.32, 50.9], [-1.72, 6.59, 49.86], [-3.37, 1.82, 49.44], [-6.68, -1.05, 49.44], [-7.51, 3.25, 49.44], [-4.2, 6.11, 49.44], [-5.02, -2.96, 48.96], [-1.29, 1.14, 48.01], [-3.82, 3.95, 48.0], [-4.99, 0.36, 48.0], [-2.14, -1.33, 47.07], [-1.26, 4.46, 47.07], [-6.71, 2.32, 47.07], [-5.02, -2.96, 46.11], [-1.72, 6.59, 45.64], [-5.02, 3.73, 45.64], [-4.2, -0.57, 45.64], [-0.89, 2.29, 45.64], [-3.37, 1.81, 45.16], [-6.26, 0.18, 44.21], [-0.51, 0.13, 44.21], [-3.34, 5.13, 44.21], [-7.1, -2.29, 43.28], [-6.23, 3.5, 43.28], [-3.4, -1.5, 43.28], [-3.37, 1.81, 42.32], [-5.03, -2.96, 41.84], [-1.71, -0.1, 41.84], [-2.54, 4.2, 41.84], [-5.85, 1.34, 41.84], [-1.71, 6.59, 41.37], [-4.6, 4.96, 40.41], [-5.48, -0.83, 40.41], [-6.65, -4.42, 40.41], [-5.45, 2.49, 39.48], [-2.92, -0.32, 39.48], [-1.75, 3.28, 39.48], [-1.71, 6.59, 38.52], [-3.37, 1.81, 38.03], [-6.69, -1.05, 38.05], [-7.51, 3.24, 38.05], [-4.19, 6.12, 38.05], [-5.02, -2.96, 37.65], [-1.27, 1.24, 36.58], [-3.91, 3.92, 36.58], [-4.92, 0.3, 36.58], [-2.05, -1.26, 35.73], [-1.37, 4.51, 35.72], [-6.7, 2.21, 35.72], [-5.02, -2.96, 34.87], [-1.73, 6.6, 34.22], [-5.19, 3.68, 34.27], [-4.07, -0.69, 34.28], [-0.83, 2.47, 34.27], [-3.37, 1.82, 33.58], [-6.53, -0.76, 33.0], [-6.2, -5.37, 33.0], [-4.02, 5.83, 33.0]], "largest_force_eV_per_A": 0.066}, "notes_on_the_results": {"warnings": ["Alone, the slab of RuTe₂ has states deep in its gap, as a face that isn't fully reconstructed does. Its bare levels, the dipole and the work may therefore be far from a real surface's, and so may the line-up where the crystals hardly bond.", "In r²SCAN's narrower gaps the two crystals' bands overlap, so charge that passes between them may make the offsets too small."]}, "run_times": ["structure search with the learned potential PET-MAD and D3 (156 atoms): 309 s on 16 vCPUs (Intel Xeon).", "r²SCAN+rVV10 potentials and edges of a bulk crystal in our DFT code, 2 runs (6 to 12 atoms): 5 to 9 s each on 16 vCPUs (AMD EPYC).", "HSE06 band edges of a bulk crystal in our DFT code, 2 runs (6 to 12 atoms): 9 to 16 s each on 16 vCPUs (AMD EPYC, Intel Xeon).", "r²SCAN+rVV10 relaxation of a slab in our DFT code, 5 runs (72 to 156 atoms): 96 to 980 s each on 16 vCPUs (AMD EPYC).", "r²SCAN+rVV10 single point of a slab in our DFT code, 2 runs (156 atoms): 324 to 328 s each on 60 vCPUs (Intel Xeon).", "r²SCAN+rVV10 single point of a slab in our DFT code, 3 runs (72 to 84 atoms): 87 to 179 s each on 16 vCPUs (AMD EPYC)."]}